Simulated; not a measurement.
{"material": "P2/c Lu₂WO₆(100) on Pcca BiGaO₃(001)", "family": "junctions of semiconductors and insulators", "design": {"substrate": "BiGaO3", "film": "Lu2WO6", "fit": 1}, "method": "One abrupt interface between two stoichiometric slabs in vacuum, at 0 K, with the film strained to the substrate. Indices are on the axes of each space group's standard setting. Each crystal was relaxed beforehand in r²SCAN+rVV10 in VASP. The learned potential PET-MAD ranked its faces and endings, and with D3 chose the arrangement, and but for magnetic metals and some other magnets set the film's thinning and inner displacements and each slab's far face, which DFT holds as they are. r²SCAN+rVV10 in our DFT code (PAW, 480 eV, dipole correction) relaxed up to 6 Å on each side of the interface, and the same atoms of each slab alone, for up to three pairs of endings. The values are those of the pair with the highest work of separation less the cost of its two cuts, which is the potential's less what the bare slabs gain in DFT. Band edges are those of the unstrained bulk crystals in HSE06, plus any spin–orbit shift from r²SCAN in VASP, lined up by the atoms' potentials in each slab's middle, and followed to the interface along any field there.", "check_against_measurements": {"summary": "The valence offsets were compared with published measurements on 103 pairs, whatever face was measured, and the conduction offsets on 40, many of them derived from measured gaps. They were 0.91 and 0.93 eV off (root mean square). Half of the valence offsets were within 0.38 eV, but 19 missed by over 1 eV, and the worst by 3.9 eV. Sorted afterwards, those with a face that is said to be made neutral by a partly filled plane, or with a warning of a field, did no better than predicting no change, and those with a gap of over 6 eV were about 1.2 eV off. The work and the dipole are unchecked. About a fifth of the library was added after this comparison: most of its magnets, ordered alloys and semimetals, every crystal of over 24 atoms, and those with Pr, Nd or a noble gas.", "properties": {"valence offset": {"bar": "missed, with a mean error in a change of 0.92 eV, against a bar of 0.35 and 1.76 for predicting no change", "least_change_taken_as_resolved": "0.95 eV"}, "conduction offset": {"bar": "missed, with a mean error in a change of 0.70 eV, against a bar of 0.35 and 1.42 for predicting no change", "least_change_taken_as_resolved": "0.95 eV"}}}, "known_limit": "Where our DFT code holds a lanthanide's 4f shell in the core, it uses pslibrary's PAW files with an added f projector. That projector was set by agreement with VASP, so a repeat in VASP isn't wholly independent.", "warnings": ["The 4f electrons of Lu are held in the core, as for a trivalent atom, by pslibrary's PAW files with an added f projector that was set by agreement with VASP.", "Only those faces of Lu₂WO₆ that have small cells were tried, so it may have one of lower energy.", "Nothing tests how far the two crystals would react in time, or whether this interface could be grown. Other faces, endings or oxygen contents can give very different values."], "caution": "Some of these results are doubtful; see the notes after them.", "substrate": {"formula": "BiGaO3", "space_group": "Pcca", "lattice_lengths_A": [5.413, 5.143, 9.878], "face": "(001)", "cells_in_the_ending": 1, "outer_planes_before_relaxing": "O, BiGa at 1.2 Å, O₂ at 2.0 Å, O₂ at 3.0 Å (the cut goes through a plane of O₂, and leaves it partly filled, with O)", "on_the_relaxed_bare_face": "each element's outermost atom lies at a depth of 0.0 Å for O, 1.0 Å for Bi and 1.3 Å for Ga", "hse06_gap_eV": 2.94, "r2scan_rvv10_gap_without_spin_orbit_coupling_eV": 2.34, "spin_orbit_coupling_included": true, "bare_ionisation_energy_eV": 7.15, "bare_electron_affinity_eV": 4.21}, "film": {"formula": "Lu2WO6", "space_group": "P2/c", "lattice_lengths_A": [7.454, 5.209, 11.105], "face": "(100)", "cells_in_the_ending": 1, "outer_planes_before_relaxing": "LuO₂, O₂ at 1.1 Å, W₂O₂ at 1.7 Å, Lu₂O₂ at 2.2 Å (the cut goes through a plane of Lu₂O₄, and leaves it partly filled, with LuO₂)", "on_the_relaxed_bare_face": "each element's outermost atom lies at a depth of 0.0 Å for O, 0.7 Å for Lu and 1.6 Å for W", "note": "The lattice lengths are the unstrained crystal's, and the bare levels the strained film's.", "hse06_gap_eV": 4.74, "r2scan_rvv10_gap_without_spin_orbit_coupling_eV": 3.73, "spin_orbit_coupling_included": true, "bare_ionisation_energy_eV": 7.7, "bare_electron_affinity_eV": 2.96}, "fit": "1 cell of Lu₂WO₆(100) on 2 of BiGaO₃(001), with [010] along [010], in 55.7 Å² and 188 atoms; the film is strained by −1.3% and −2.5% in the plane and +1.7% along its normal", "values": {"valence_offset_eV": -1.16, "conduction_offset_eV": 0.64, "work_of_separation_J_per_m2": 1.51, "shortest_distance_across_A": 1.88, "interface_dipole_eV": -0.61, "alignment": "straddling (type I), with the lower conduction edge in BiGaO₃ and the higher valence edge in BiGaO₃"}, "standard_errors": {}, "definitions": {"valence_offset_eV": "The film's valence edge less the substrate's.", "conduction_offset_eV": "The film's conduction edge less the substrate's.", "work_of_separation_J_per_m2": "The energy to part the interface into two relaxed slabs, with the film still strained.", "shortest_distance_across_A": "The shortest distance between an atom of the substrate and one of the film.", "interface_dipole_eV": "How far joining raises the film's levels against the substrate's, from where a common vacuum level puts them."}, "search": ["the learned potential PET-MAD, with D3's dispersion, relaxed 64 placings of 2 pairs of endings, and has a work of separation of 1.45 J/m² for this one", "BiGaO₃ ends, before relaxing and in one cell of its face, in O, BiGa at 1.2 Å, O₂ at 2.0 Å, O₂ at 3.0 Å (the cut goes through a plane of O₂, and leaves it partly filled, with O)", "Lu₂WO₆ ends, before relaxing and in one cell of its face, in LuO₂, O₂ at 1.1 Å, W₂O₂ at 1.7 Å, Lu₂O₂ at 2.2 Å (the cut goes through a plane of Lu₂O₄, and leaves it partly filled, with LuO₂)"], "other_endings": ["in the same DFT with Lu₂WO₆ ending in another arrangement of the same planes, which ranks 0.30 J/m² behind: valence offset −0.99 eV, conduction offset +0.81 eV, dipole −0.63 eV and work of separation 1.31 J/m², with a bare ionisation energy of 7.50 eV for Lu₂WO₆ and O–Ga nearest across (its joined cell's furthest atom, of O, moved 1.11 Å; less sure, for the start of a reaction or of mixing)"], "bonding": "shortest distance across 1.88 Å (O–Ga, the film's atom first); contacts within 1.17 times their covalent radii and 0.7 Å of both atoms' shortest: O–Ga 3.6 per nm² at 1.88–1.95 Å, Lu–O 5.4 per nm² at 2.08–2.34 Å", "structure": {"cell_A": [[5.143, 0.0, 0.0], [0.0, 10.827, 0.0], [0.0, 0.0, 56.0]], "symbols": "O Ga Bi O O O O Bi Ga O O Ga Bi O O O O Bi Ga O O Ga Bi O O O O Bi Ga O O Ga Bi O O O O Bi Ga O O Ga Bi O O O O Bi Ga O O Ga Bi O O O O Bi Ga O O Ga Bi O O O O Bi Ga O O Ga Bi O O O O Bi Ga O O O Lu O O O O W W O O Lu Lu O O O O Lu Lu O O O O Lu Lu O O W W O O O O O O Lu Lu O O O O O O W W O O Lu Lu O O O O Lu Lu O O O O Lu Lu O O W W O O O O O O Lu Lu O O O O O O W W O O Lu Lu O O O O Lu Lu O O O O Lu Lu O O W W O O O O Lu O O", "substrate_atoms": 80, "positions_from_the_learned_potential_A": [[3.4, 3.03, 6.89], [2.71, 2.04, 8.23], [4.87, 4.15, 7.9], [0.92, 2.18, 8.55], [3.63, 0.54, 8.82], [3.62, 3.26, 9.52], [0.88, 4.85, 10.01], [5.06, 1.34, 10.32], [2.45, 4.16, 10.66], [1.88, 2.68, 11.68], [3.31, 10.82, 11.74], [2.57, 1.35, 12.79], [0.0, 4.06, 13.05], [1.19, 0.51, 13.67], [3.96, 2.19, 13.67], [3.96, 4.9, 14.68], [1.19, 3.22, 14.68], [0.0, 1.35, 15.3], [2.57, 4.06, 15.57], [3.29, 2.71, 16.65], [1.85, 0.0, 16.65], [2.57, 1.35, 17.73], [0.0, 4.06, 17.99], [1.19, 2.19, 18.61], [3.96, 0.51, 18.61], [3.96, 3.22, 19.62], [1.19, 4.9, 19.62], [0.0, 1.35, 20.24], [2.57, 4.06, 20.51], [1.78, 2.72, 21.58], [3.24, 0.0, 21.59], [2.58, 1.43, 22.6], [0.11, 4.31, 23.28], [1.45, 0.53, 23.77], [4.02, 2.25, 23.45], [4.07, 5.4, 24.67], [1.25, 3.59, 25.04], [4.79, 1.28, 25.16], [2.42, 5.06, 25.44], [2.87, 0.94, 26.06], [3.4, 8.44, 6.89], [2.71, 7.45, 8.23], [4.87, 9.56, 7.9], [0.92, 7.59, 8.55], [3.63, 5.96, 8.82], [3.62, 8.67, 9.52], [0.88, 10.26, 10.01], [5.06, 6.75, 10.32], [2.45, 9.57, 10.66], [1.88, 8.09, 11.68], [3.31, 5.4, 11.74], [2.57, 6.77, 12.79], [0.0, 9.47, 13.05], [1.19, 5.93, 13.67], [3.96, 7.61, 13.67], [3.96, 10.31, 14.68], [1.19, 8.63, 14.68], [0.0, 6.77, 15.3], [2.57, 9.47, 15.57], [3.29, 8.12, 16.65], [1.85, 5.41, 16.65], [2.57, 6.77, 17.73], [0.0, 9.47, 17.99], [1.19, 7.61, 18.61], [3.96, 5.93, 18.61], [3.96, 8.63, 19.62], [1.19, 10.31, 19.62], [0.0, 6.77, 20.24], [2.57, 9.47, 20.51], [1.84, 8.07, 21.52], [3.24, 5.36, 21.69], [2.69, 6.86, 22.69], [0.17, 9.48, 22.71], [1.49, 6.08, 23.91], [4.3, 7.65, 23.11], [4.19, 10.17, 24.5], [1.51, 8.73, 24.23], [0.16, 7.27, 25.38], [2.39, 10.17, 25.06], [1.67, 6.28, 26.6], [2.4, 1.39, 49.06], [3.28, 6.55, 49.11], [3.79, 2.96, 48.49], [4.83, 4.73, 48.05], [0.69, 10.3, 48.23], [0.23, 2.16, 47.48], [0.29, 7.54, 47.42], [3.94, 6.44, 47.53], [1.59, 0.81, 47.53], [3.01, 7.96, 46.75], [2.72, 2.66, 46.78], [4.56, 9.39, 46.67], [1.08, 4.14, 46.5], [3.01, 0.1, 46.61], [2.64, 5.5, 46.5], [0.03, 5.73, 45.55], [0.52, 0.34, 45.72], [3.98, 1.72, 45.18], [1.59, 7.18, 45.3], [0.37, 3.19, 44.75], [0.03, 8.67, 44.76], [2.66, 8.9, 44.16], [2.88, 3.45, 44.15], [1.13, 10.33, 43.72], [4.39, 4.95, 43.73], [2.62, 1.06, 43.64], [2.9, 6.51, 43.64], [1.52, 2.71, 43.13], [4.0, 8.12, 43.13], [0.31, 6.88, 43.06], [0.07, 1.47, 43.06], [0.93, 4.32, 42.47], [4.59, 9.73, 42.47], [2.06, 10.13, 41.63], [3.46, 4.72, 41.63], [3.71, 0.81, 41.52], [1.81, 6.22, 41.52], [3.46, 7.71, 41.41], [2.06, 2.31, 41.41], [4.59, 2.7, 40.57], [0.94, 8.12, 40.56], [0.07, 0.14, 39.98], [0.31, 5.55, 39.98], [4.01, 4.32, 39.91], [1.52, 9.73, 39.91], [2.92, 5.95, 39.42], [2.6, 0.53, 39.43], [4.39, 7.52, 39.34], [1.13, 2.11, 39.34], [2.94, 9.02, 38.92], [2.59, 3.61, 38.92], [5.1, 3.81, 38.28], [0.42, 9.23, 38.28], [3.99, 10.69, 37.86], [1.53, 5.28, 37.86], [0.42, 1.34, 37.44], [5.1, 6.75, 37.44], [2.59, 6.95, 36.8], [2.94, 1.54, 36.8], [1.14, 8.45, 36.38], [4.38, 3.04, 36.38], [2.6, 10.03, 36.28], [2.92, 4.62, 36.29], [1.52, 0.83, 35.8], [4.0, 6.25, 35.8], [0.31, 5.01, 35.73], [0.07, 10.42, 35.73], [0.93, 2.45, 35.15], [4.59, 7.86, 35.15], [2.06, 8.26, 34.3], [3.46, 2.85, 34.3], [3.71, 9.76, 34.2], [1.81, 4.34, 34.2], [3.46, 5.84, 34.09], [2.06, 0.43, 34.09], [4.59, 0.83, 33.24], [0.94, 6.24, 33.24], [0.1, 9.12, 32.64], [0.29, 3.72, 32.64], [4.01, 2.44, 32.6], [1.51, 7.86, 32.57], [2.9, 4.08, 32.11], [2.63, 9.49, 32.09], [4.39, 5.67, 32.01], [1.15, 0.21, 31.99], [2.91, 7.12, 31.6], [2.64, 1.7, 31.57], [0.0, 1.94, 30.98], [0.4, 7.31, 30.93], [3.97, 8.8, 30.46], [1.52, 3.42, 30.57], [0.4, 10.28, 30.1], [5.02, 4.85, 30.05], [2.49, 5.07, 29.43], [2.87, 10.53, 29.32], [1.04, 6.57, 28.87], [4.38, 1.12, 29.18], [2.43, 8.14, 29.09], [2.82, 2.63, 28.93], [1.47, 9.65, 28.4], [3.92, 4.38, 28.47], [0.15, 3.07, 28.35], [0.02, 8.49, 28.37], [0.69, 0.49, 27.72], [4.43, 5.89, 27.7], [1.73, 2.4, 27.03], [3.24, 3.88, 26.76], [2.07, 9.34, 26.72]], "relaxed_positions_A": [[3.4, 3.03, 6.89], [2.71, 2.04, 8.23], [4.87, 4.15, 7.9], [0.92, 2.18, 8.55], [3.63, 0.54, 8.82], [3.62, 3.26, 9.52], [0.88, 4.85, 10.01], [5.06, 1.34, 10.32], [2.45, 4.16, 10.66], [1.88, 2.68, 11.68], [3.31, 10.82, 11.74], [2.57, 1.35, 12.79], [0.0, 4.06, 13.05], [1.19, 0.51, 13.67], [3.96, 2.19, 13.67], [3.96, 4.9, 14.68], [1.19, 3.22, 14.68], [0.0, 1.35, 15.3], [2.57, 4.06, 15.57], [3.29, 2.71, 16.65], [1.85, 0.0, 16.65], [2.57, 1.35, 17.73], [0.0, 4.06, 17.99], [1.19, 2.19, 18.61], [3.96, 0.51, 18.61], [3.96, 3.22, 19.62], [1.19, 4.9, 19.62], [0.0, 1.35, 20.24], [2.57, 4.06, 20.51], [1.78, 2.72, 21.58], [3.23, 0.0, 21.59], [2.57, 1.43, 22.6], [0.11, 4.31, 23.32], [1.45, 0.53, 23.78], [4.01, 2.25, 23.45], [4.08, 5.42, 24.69], [1.25, 3.6, 25.08], [4.78, 1.28, 25.16], [2.43, 5.07, 25.46], [2.87, 0.95, 26.07], [3.4, 8.44, 6.89], [2.71, 7.45, 8.23], [4.87, 9.56, 7.9], [0.92, 7.59, 8.55], [3.63, 5.96, 8.82], [3.62, 8.67, 9.52], [0.88, 10.26, 10.01], [5.06, 6.75, 10.32], [2.45, 9.57, 10.66], [1.88, 8.09, 11.68], [3.31, 5.4, 11.74], [2.57, 6.77, 12.79], [0.0, 9.47, 13.05], [1.19, 5.93, 13.67], [3.96, 7.61, 13.67], [3.96, 10.31, 14.68], [1.19, 8.63, 14.68], [0.0, 6.77, 15.3], [2.57, 9.47, 15.57], [3.29, 8.12, 16.65], [1.85, 5.41, 16.65], [2.57, 6.77, 17.73], [0.0, 9.47, 17.99], [1.19, 7.61, 18.61], [3.96, 5.93, 18.61], [3.96, 8.63, 19.62], [1.19, 10.31, 19.62], [0.0, 6.77, 20.24], [2.57, 9.47, 20.51], [1.84, 8.06, 21.51], [3.23, 5.36, 21.69], [2.69, 6.87, 22.69], [0.17, 9.47, 22.71], [1.5, 6.07, 23.93], [4.3, 7.64, 23.11], [4.19, 10.17, 24.51], [1.52, 8.71, 24.21], [0.18, 7.28, 25.4], [2.39, 10.17, 25.05], [1.68, 6.29, 26.63], [2.4, 1.38, 48.99], [3.28, 6.54, 49.04], [3.79, 2.96, 48.42], [4.83, 4.72, 47.98], [0.69, 10.3, 48.17], [0.24, 2.16, 47.42], [0.29, 7.54, 47.35], [3.94, 6.44, 47.47], [1.59, 0.8, 47.47], [3.01, 7.95, 46.69], [2.72, 2.65, 46.72], [4.56, 9.38, 46.6], [1.08, 4.13, 46.43], [3.01, 0.1, 46.54], [2.64, 5.5, 46.43], [0.03, 5.72, 45.48], [0.52, 0.34, 45.65], [3.99, 1.71, 45.11], [1.59, 7.17, 45.23], [0.37, 3.18, 44.68], [0.03, 8.66, 44.7], [2.66, 8.89, 44.09], [2.88, 3.45, 44.09], [1.13, 10.32, 43.66], [4.39, 4.95, 43.67], [2.62, 1.06, 43.57], [2.9, 6.51, 43.57], [1.52, 2.7, 43.06], [4.01, 8.11, 43.06], [0.31, 6.87, 42.99], [0.07, 1.46, 42.99], [0.94, 4.31, 42.41], [4.59, 9.73, 42.41], [2.06, 10.12, 41.56], [3.46, 4.71, 41.56], [3.71, 0.8, 41.45], [1.81, 6.21, 41.46], [3.46, 7.71, 41.35], [2.06, 2.3, 41.35], [4.59, 2.7, 40.5], [0.94, 8.11, 40.5], [0.07, 0.13, 39.92], [0.31, 5.55, 39.91], [4.01, 4.31, 39.84], [1.52, 9.72, 39.84], [2.93, 5.94, 39.36], [2.6, 0.53, 39.36], [4.39, 7.52, 39.27], [1.14, 2.1, 39.27], [2.94, 9.01, 38.85], [2.59, 3.6, 38.85], [5.1, 3.81, 38.21], [0.42, 9.22, 38.21], [3.99, 10.69, 37.79], [1.53, 5.28, 37.79], [0.42, 1.33, 37.37], [5.1, 6.75, 37.37], [2.59, 6.95, 36.73], [2.94, 1.54, 36.73], [1.14, 8.44, 36.31], [4.39, 3.03, 36.31], [2.6, 10.02, 36.22], [2.92, 4.61, 36.22], [1.52, 0.83, 35.74], [4.01, 6.24, 35.74], [0.31, 5.0, 35.67], [0.07, 10.42, 35.67], [0.94, 2.44, 35.08], [4.59, 7.85, 35.08], [2.06, 8.25, 34.24], [3.46, 2.84, 34.24], [3.71, 9.75, 34.13], [1.81, 4.34, 34.13], [3.46, 5.83, 34.02], [2.06, 0.43, 34.02], [4.59, 0.82, 33.18], [0.94, 6.24, 33.17], [0.09, 9.13, 32.59], [0.29, 3.73, 32.59], [4.01, 2.44, 32.54], [1.52, 7.86, 32.51], [2.91, 4.08, 32.05], [2.62, 9.5, 32.04], [4.39, 5.66, 31.96], [1.14, 0.2, 31.95], [2.93, 7.12, 31.55], [2.63, 1.7, 31.52], [0.01, 1.93, 30.94], [0.39, 7.31, 30.89], [3.96, 8.79, 30.41], [1.52, 3.41, 30.53], [0.38, 10.28, 30.07], [5.03, 4.84, 30.03], [2.48, 5.07, 29.39], [2.88, 10.52, 29.29], [1.04, 6.57, 28.86], [4.39, 1.12, 29.15], [2.42, 8.13, 29.07], [2.83, 2.62, 28.92], [1.46, 9.65, 28.39], [3.93, 4.37, 28.46], [0.16, 3.05, 28.34], [0.01, 8.48, 28.36], [0.7, 0.5, 27.72], [4.46, 5.88, 27.69], [1.74, 2.4, 27.03], [3.25, 3.87, 26.75], [2.04, 9.33, 26.7]], "largest_force_eV_per_A": 0.017}, "notes_on_the_results": {"warnings": ["BiGaO₃'s bare levels, and so the dipole, are those of its partly filled plane, and may be far from a real surface's. So may the line-up, where the crystals hardly bond.", "Lu₂WO₆'s bare levels, and so the dipole, are those of its partly filled plane, and may be far from a real surface's. So may the line-up, where the crystals hardly bond.", "The joined cell has rearranged, moving an atom of O in BiGaO₃ by 1.5 Å, and another search could end elsewhere."]}, "run_times": ["structure search with the learned potential PET-MAD and D3 (188 atoms): 669 s on 16 vCPUs (AMD EPYC).", "r²SCAN+rVV10 potentials and edges of a bulk crystal in our DFT code (20 atoms): 7 s on 16 vCPUs (AMD EPYC).", "HSE06 band edges of a bulk crystal in our DFT code (20 atoms): 26 s on 60 vCPUs (AMD EPYC).", "r²SCAN+rVV10 potentials and edges of a bulk crystal in our DFT code (36 atoms): 31 s on 16 vCPUs (AMD EPYC).", "HSE06 band edges of a bulk crystal in our DFT code (36 atoms): 98 s on 60 vCPUs (AMD EPYC).", "r²SCAN+rVV10 relaxation of a slab in our DFT code, 5 runs (108 to 188 atoms): 578 to 6,901 s each on 16 vCPUs (Intel Xeon).", "r²SCAN+rVV10 single point of a slab in our DFT code, 4 runs (108 to 188 atoms): 218 to 881 s each on 16 vCPUs (Intel Xeon).", "r²SCAN+rVV10 relaxation of a slab in our DFT code (80 atoms): 99 s on 16 vCPUs (Intel Xeon).", "r²SCAN+rVV10 single point of a slab in our DFT code (80 atoms): 59 s on 16 vCPUs (Intel Xeon)."]}